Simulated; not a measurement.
{"formula": "Sc8CuIn3", "space_group": "P6_3mc", "property": "magnetic ground state among collinear orders", "method": {"name": "r²SCAN", "program": "dft", "known_error": "On metals with no moment on V to Ni or in an f shell in our tests, it told rightly whether a magnet has a net moment or is an antiferromagnet in 4 of 7, gave moments to 7 of 18 that have no magnetic order, and made weak magnets' moments several times too large. Its competing phases and elements may have used any of our builds. Put on one zero, their energies agreed within 0.13 meV per atom in nine of ten, but about one magnetic run in fifty ended in another state."}, "notes": ["The moments are spins alone, and a site's is that within a sphere whose radius is about 0.4 of its atom's shortest bond.", "A label such as Sc1 counts that element's sites, in the structure's order.", "The polarisation is averaged over about 0.1 eV.", "r²SCAN can give a metal moments that are too large, or that the real one lacks, and can choose the wrong order."], "caution": "Some of these results are doubtful; see the notes after them.", "structure": {"cell": {"a": 9.857, "c": 6.341}, "sites": [["Sc", "2a", 0, 0, 0], ["Sc", "2b", "1/3", "2/3", 0.1271], ["Sc", "6c", 0.1767, 0.8233, 0.7639], ["Sc", "6c", 0.4792, 0.5208, 0.4863], ["Cu", "2b", "1/3", "2/3", 0.7171], ["In", "6c", 0.1648, 0.8352, 0.2472]], "relaxed_in": "r²SCAN", "starting_structure": "a guess, made by putting other elements into another crystal's structure, and relaxing or resizing it with learned potentials"}, "values": {"magnetic_order": "ferromagnetic", "kind_of_order_is_decided_in_this_method": false, "net_moment_μB_per_formula_unit": 1.55, "magnetisation_T": 0.068, "site_moments_μB": {"Sc1": 0.32, "Sc3": 0.1, "Sc4": 0.13}, "spin_polarisation_at_fermi_level_percent": 54, "list_of_orders": [{"order": "parallel spins", "energy_meV_per_magnetic_atom": 0}, {"order": "another order", "energy_meV_per_magnetic_atom": 1.1}, {"order": "spins opposed in half of the Sc1–Sc1 pairs at 3.17 Å", "energy_meV_per_magnetic_atom": 13.6}]}, "ground_state": {"method": "r²SCAN", "program": "dft", "energy_above_hull_meV_per_atom": 9}, "notes_on_the_results": {"notes": ["By their coarse meshes of k-points, the list's energies can be several meV off.", "The magnetic order is undecided, since the lowest states are too close to rank with confidence. One of them has opposed spins and no net moment, and the values are for another.", "This is the lowest state found from seven collinear starts. The list's distances and energies, per magnetic atom, are from rougher runs with fewer k-points, on the structure relaxed from parallel spins. With the full k-points, and relaxed only where that promised a gain, the best other state lies 0.7 meV per magnetic atom higher. Most of the moment lies outside the spheres of the atoms that count as magnetic, so these energies aren't couplings between those atoms' spins. The list leaves out further states, from +16.4 up. The atoms that count as magnetic here are 1/8 of the Sc."]}}